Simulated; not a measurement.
{"formula": "V3W3Ge2", "space_group": "R32", "property": "plasma frequency and Fermi velocity", "method": {"name": "r²SCAN", "program": "The DFT code and BoltzTraP2 26.3.1", "known_error": "In our tests on 28 metals, its plasma frequencies missed the measured ones by 13% in the median and were mostly too high, most of all in the magnets Fe and FeSn, at 1.7 and 2.6 times the measured."}, "notes": ["BoltzTraP2 interpolated the bands from 213 irreducible k-points. The sums over the Fermi surface are at 300 K, without spin–orbit coupling. The plasma frequency is Drude's, unscreened. All electrons are taken to have one mean free path λ, which isn't calculated. Correlations that make electrons heavier are left out."], "structure": {"cell": {"a": 6.856, "c": 8.37}, "sites": [["V", "9d", 0.2542, 0, 0], ["W", "9e", 0.753, 0, 0.5], ["Ge", "6c", 0, 0, 0.2397]], "relaxed_in": "r²SCAN", "starting_structure": "a guess, made by putting other elements into a structure that a learned potential had relaxed, and scaling its cell"}, "values": {"plasma_frequency_eV": 3.25, "rms_fermi_velocity_1e5_m_per_s": 3.83, "resistivity_times_mean_free_path_1e-16_ohm_m2": 18.3, "lowest_plasma_frequency_eV": 3.23, "highest_plasma_frequency_eV": 3.29, "resistivity_times_mean_free_path_along_best_axis_1e-16_ohm_m2": 18.0, "resistivity_times_mean_free_path_along_worst_axis_1e-16_ohm_m2": 18.5}, "ground_state": {"method": "r²SCAN", "program": "dft", "energy_above_hull_meV_per_atom": 32, "magnetic_order": "none"}, "notes_on_the_results": {"notes": ["The plasma frequency is 3.23 eV in the ab plane and 3.29 along c, with a root mean square of 3.25. On their own k-mesh, these sums have 0.39 states per eV and atom at the Fermi level.", "The resistivity times λ is 18.5 × 10⁻¹⁶ Ω m² in the ab plane and 18.0 along c, with a harmonic mean of 18.3."]}, "run_times": {"this_property": ["r²SCAN single point with band energies (8 atoms, 500 k-points, bands at 88 k-points): 17 s on 4 vCPUs (AMD EPYC).", "r²SCAN single point with band energies, 2 runs (8 atoms, 500 k-points): 13 s (bands at 213 k-points) and 14 s (bands at 320 k-points) on 16 vCPUs (AMD EPYC).", "BoltzTraP2, band interpolation and Boltzmann transport, 2 runs (8 atoms): 4 s (6 bands, 88 irreducible k-points) and 4 s (8 bands, 213 irreducible k-points) on 4 vCPUs (AMD EPYC).", "Together these used 8.9 vCPU-minutes."]}}